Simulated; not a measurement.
{"film": "amorphous In–Ga–Zn oxide (In:Ga:Zn = 3:2:1)", "defect": "an oxygen vacancy", "series": "Oxygen vacancies in amorphous In–Ga–Zn oxide (In:Ga:Zn = 3:2:1), from site to site", "method": "Plane-wave PAW DFT in our DFT code, at the one k-point (¼, ¼, ¼) and at the film's own fixed lattice. r²SCAN found the structures, with the middle of a smooth cutoff at 330 eV in the searches and then at 540 eV. HSE06, DD-PBE0 and HISS are single points at those structures, at 510 eV. DD-PBE0 has 1/ε∞ = 0.267 of exact exchange, by the film's calculated ε∞, and HISS is a double range-separated hybrid. An even number of electrons was relaxed without spin, and then tested for a lower magnetic state in r²SCAN, but in the hybrids only at saddles with a narrow gap. \"HSE06, relaxed\" is no single point, but has each structure converged again in HSE06. At each charge DFT relaxed starting structures about the site, and for a full shell that stayed there a learned potential proposed more. The lowest form at the site was taken, which needn't be the lowest in the cell. Where hops were searched, it then settled, step by step, into any lower minimum that it reaches with its electrons kept, either over less than 0.2 eV or, if that minimum is no hop away, by a way no higher than its lowest hop. Values are for the settled form unless they say otherwise. A vacancy lies at that O site of the perfect film which is left over when all O are matched to those by the least movement, so it can move while trapped electrons stay on some of the same metals. An ionised one often settles at another site, and its main level then includes that move. Annealing, which wasn't done, would let an ionised one find lower sites and the glass close up further about it, and so raise its levels. A hop moves an O or H by over 1.5 Å to another site, or changes what an H is bonded to. It keeps any trapped electrons at every minimum and saddle on its way, and in r²SCAN has a barrier back of at least 0.15 eV. Its barrier is r²SCAN's highest saddle over the start, with no zero-point energy or correction for images. Where it has several, those within 0.1 eV of that one were tested too, and some lower ones, as where its prefactor is large. Its rate adds the waiting time over any of them that lengthens the wait by a quarter or more in some method. An untested one may still be the slowest. A rate is along that one way, and counts no time in any minimum but the start. A hop's end may fall further. A single hop may be undone, so these aren't the activation energies of diffusion. Climbing-image nudged elastic bands (NEBs) ran towards the likeliest neighbouring minima. A saddle was sought at each hump, and any that converged was relaxed down both sides, until saddles, or NEBs with no hump, joined the two ends, or a few rounds had run. The lowest hops found are given, with each sort of end in turn. Rates are from harmonic transition-state theory with quantum modes and no thermal expansion, times Skodje and Truhlar's tunnelling factor for a parabolic barrier. A prefactor is one saddle's rate divided by exp(−barrier/kT), so it includes the zero-point energy, which the barrier leaves out. Every method's rate has r²SCAN's prefactor, in which any other mode within 15 cm⁻¹ of zero counts as 15. The modes are the whole cell's, at the lower cutoff. Structures and charges are r²SCAN's. In, Ga and Zn count as bonded to O within 2.65, 2.35 and 2.5 Å, and to H within 2.45, 2.2 and 2.25. A bond to O is broken or made if it passes that by 0.15 Å on both sides. Coordinates are in Å from the O, the vacant site, the H or the middle of two H.", "film's_making": "The film is modelled by 8 cubic, periodic and stoichiometric cells of 174 atoms, with no surface and no hydrogen of their own. A learned potential cooled each from a melt, at 10 K/ps from 1,900 to 700 K, at no pressure. r²SCAN relaxed the cells to zero pressure, though a cube keeps a shear stress of about 1 GPa, and aged them: it put a vacancy (neutral, and +2) or a proton at each O, or a hydride beside each metal atom, relaxed, undid that and relaxed again, and kept any form that was over 0.04 eV lower with no O–O or metal–metal bond. A wider search can still find lower ones. A sputtered or ALD film isn't made so, and its structure may differ.", "known_errors": "At 34 sites r²SCAN's search was repeated with twice the effort and another seed. Of their 50 lowest barriers, 37 stayed within 0.05 eV. The rest moved by a median of 24%, and three several-fold, mostly as the defect began in another form. At the full cutoff and with opposite finite differences, 12 hops' r²SCAN prefactors moved by 0.08 of a decade (root mean square; 20%), but the harmonic approximation itself wasn't tested. Converged again in cells eight times as large, in r²SCAN at the lower cutoff, 61 barriers moved by 0.10 eV (root mean square; 12% of their mean), and most where the defect rearranges the film widely. Nine more had saddles whose filled level lay over r²SCAN's conduction edge or within 0.3 eV of it, and at least four of those ionised. Even with their electrons kept at the defect, the nine fell by 25% on average (17% in HSE06 at those structures), and two by over 75%. At the same structures, 31 r²SCAN barriers differed in VASP by 0.05 eV (root mean square; 6%). Against the RPA at the same structures, 36 barriers of defects with H were on average 12% lower in r²SCAN, and 7 to 8% in HSE06 and DD-PBE0, while HISS's scattered by 12%. For 24 of bare vacancies, the root mean square difference was 5% in HSE06 and DD-PBE0, 10% in r²SCAN and 14% in HISS. ", "lab_check": "We found no measured barrier or rate that is known to be this defect's, so these values are unchecked. Models of films' anneals and transistors' drift that were built on like calculations have missed their tests against measurements.", "cell": {"atoms": "In36 Ga24 Zn12 O102", "side_Å": 13.07, "film's_density_g/cm³": 6.15}, "site": "cell 1, site 94 (In2Ga), an O that was chosen at random, apart from its cell's others", "charges": [{"charge": "+2", "start": {"vacant_O_site_in_the_perfect_film": {"its_metals_(and_how_many_O_each_has)": "Ga at 1.96 Å (5 O), In at 2.02 Å (5 O), In at 2.09 Å (6 O)", "Bader_charge_e": -1.31, "electron's_potential_energy_over_the_mean_at_O_eV": 0.52}}, "search": "11 relaxations at neighbouring places, 12 NEBs and 11 saddles", "hops": [{"hop": "the vacancy moves", "saddles_on_the_way": 2, "at_the_highest": "a rearrangement on the way", "film's_change": {"furthest_move": "O by 1.97 Å", "move_over_0.5_Å": "5 O, 1 Zn, 1 Ga and 1 In", "bonds_broken": "3 In–O, 1 Ga–O and 3 Zn–O", "bonds_made": "3 In–O, 3 Ga–O and 1 Zn–O"}, "saddle": {"its_unstable_mode_moves_most": "O", "moving_O's_metals": "Ga at 1.93 Å (4 O), In at 2.21 Å (5 O), In at 2.23 Å (5 O)", "atoms_within_3.5_Å_of_the_moving_O_xyz": "O 0.00 0.00 0.00; Ga -0.78 1.72 0.41; In 1.09 -0.76 -1.77; In -0.02 -1.95 1.10; Ga -2.32 -0.38 -0.45; O -2.12 0.70 1.23; In 2.23 1.15 0.95; O 0.99 -2.54 -0.61; O 2.65 0.33 -0.96; O -1.96 -2.07 0.19; O 0.65 2.66 0.99; O -2.10 -0.45 -2.26; O -1.37 2.80 -0.97; O 0.61 0.56 -3.35", "imaginary_wavenumber_cm⁻¹": 113}, "end": {"metals_about_the_emptied_site": "In2GaZn"}, "end_over_the_start_eV": {"r²SCAN": -0.23, "HSE06": -0.15, "DD-PBE0": -0.13, "HISS": 0.02, "HSE06, relaxed": -0.15}, "barrier_eV": {"r²SCAN": 0.45, "HSE06": 0.62, "DD-PBE0": 0.66, "HISS": 0.9, "HSE06, relaxed": 0.62}, "barrier's_range_across_methods": {"eV": 0.44, "percent_of_their_mean": 68}, "zero-point_change_eV": -0.09, "other_saddles_that_slow_it": [{"over_r²SCAN's_highest_eV": {"r²SCAN": -0.02, "HSE06": 0.05, "DD-PBE0": 0.06, "HISS": 0.15}, "imaginary_wavenumber_cm⁻¹": 73, "zero-point_change_eV": -0.1, "prefactor_THz": {"100 °C": 240.0, "250 °C": 160.0, "400 °C": 130.0}}], "rates": {"100 °C": {"prefactor_THz": 1100.0, "log10_of_the_rate_per_second": {"r²SCAN": 8.3, "HSE06": 5.3, "DD-PBE0": 4.7, "HISS": 0.2, "HSE06, relaxed": 5.4}, "range_in_decades": 8.1}, "250 °C": {"prefactor_THz": 770.0, "log10_of_the_rate_per_second": {"r²SCAN": 9.9, "HSE06": 7.7, "DD-PBE0": 7.3, "HISS": 4.1, "HSE06, relaxed": 7.7}, "range_in_decades": 5.8}, "400 °C": {"prefactor_THz": 680.0, "log10_of_the_rate_per_second": {"r²SCAN": 10.7, "HSE06": 9.0, "DD-PBE0": 8.7, "HISS": 6.3, "HSE06, relaxed": 9.1}, "range_in_decades": 4.5}}, "notes": ["Its rates count the other saddle given too, while the barrier and the prefactor beside them are those of r²SCAN's highest alone. A height over it is from single points at both saddles, as the search left them, with spin tested only at a narrow gap. Relaxed HSE06 takes HSE06's."]}, {"hop": "the vacancy moves", "saddles_on_the_way": 2, "film's_change": {"furthest_move": "O by 2.08 Å", "move_over_0.5_Å": "6 O, 2 In and 1 Zn", "bonds_broken": "3 In–O and 2 Zn–O", "bonds_made": "6 In–O, 1 Ga–O and 1 Zn–O"}, "saddle": {"its_unstable_mode_moves_most": "O", "moving_O's_metals": "In at 2.05 Å (5 O), In at 2.10 Å (5 O), In at 2.62 Å (6 O)", "atoms_within_3.5_Å_of_the_moving_O_xyz": "O 0.00 0.00 0.00; In -1.58 -0.27 1.27; In -0.15 0.81 -1.94; In 1.03 2.29 0.75; O 1.54 1.84 -1.29; O 1.04 -1.90 1.82; In 1.59 -2.38 -0.14; O 2.60 0.87 1.30; O -1.97 1.95 -1.29; O -3.10 -0.75 -0.22; Ga 2.11 -0.52 2.43; O -2.64 1.60 1.33; O 0.40 -0.77 -3.38; O -1.68 -1.98 2.34", "imaginary_wavenumber_cm⁻¹": 129}, "end": {"metals_about_the_emptied_site": "In3"}, "end_over_the_start_eV": {"r²SCAN": 0.4, "HSE06": 0.55, "DD-PBE0": 0.58, "HISS": 0.8, "HSE06, relaxed": 0.57}, "barrier_eV": {"r²SCAN": 0.64, "HSE06": 0.79, "DD-PBE0": 0.82, "HISS": 1.06, "HSE06, relaxed": 0.79}, "barrier's_range_across_methods": {"eV": 0.42, "percent_of_their_mean": 51}, "zero-point_change_eV": -0.05, "rates": {"100 °C": {"prefactor_THz": 9.7, "log10_of_the_rate_per_second": {"r²SCAN": 4.4, "HSE06": 2.3, "DD-PBE0": 1.9, "HISS": -1.3, "HSE06, relaxed": 2.3}, "range_in_decades": 5.7}, "250 °C": {"prefactor_THz": 7.4, "log10_of_the_rate_per_second": {"r²SCAN": 6.7, "HSE06": 5.3, "DD-PBE0": 5.0, "HISS": 2.6, "HSE06, relaxed": 5.2}, "range_in_decades": 4.1}, "400 °C": {"prefactor_THz": 6.6, "log10_of_the_rate_per_second": {"r²SCAN": 8.0, "HSE06": 6.9, "DD-PBE0": 6.7, "HISS": 4.9, "HSE06, relaxed": 6.9}, "range_in_decades": 3.2}}}, {"hop": "the vacancy moves", "saddles_on_the_way": 1, "film's_change": {"furthest_move": "O by 2.97 Å", "move_over_0.5_Å": "6 O, 1 In and 1 Zn", "bonds_broken": "4 In–O and 2 Zn–O", "bonds_made": "3 In–O"}, "saddle": {"its_unstable_mode_moves_most": "O", "moving_O's_metals": "In at 1.99 Å (5 O), In at 2.13 Å (5 O)", "atoms_within_3.5_Å_of_the_moving_O_xyz": "O 0.00 0.00 0.00; In 0.01 -1.35 -1.47; In -1.86 0.82 0.64; O -0.60 0.62 2.48; In 1.37 0.91 2.27; O -1.95 2.00 -1.22; O 2.04 -2.21 -0.51; In -0.98 -1.48 2.55; O -1.87 -0.99 -2.45; O 2.08 2.49 0.63; Ga 3.23 -0.88 0.10; O 0.93 -2.37 2.23; In 2.34 2.10 -1.46; O -3.45 -0.37 0.06", "imaginary_wavenumber_cm⁻¹": 63}, "end": {"metals_about_the_emptied_site": "In3Zn"}, "end_over_the_start_eV": {"r²SCAN": 0.2, "HSE06": 0.25, "DD-PBE0": 0.25, "HISS": 0.27, "HSE06, relaxed": 0.26}, "barrier_eV": {"r²SCAN": 0.81, "HSE06": 0.79, "DD-PBE0": 0.79, "HISS": 0.8, "HSE06, relaxed": 0.8}, "barrier's_range_across_methods": {"eV": 0.02, "percent_of_their_mean": 2}, "zero-point_change_eV": -0.01, "rates": {"100 °C": {"prefactor_THz": 32.0, "log10_of_the_rate_per_second": {"r²SCAN": 2.6, "HSE06": 2.8, "DD-PBE0": 2.8, "HISS": 2.7, "HSE06, relaxed": 2.7}, "range_in_decades": 0.2}, "250 °C": {"prefactor_THz": 34.0, "log10_of_the_rate_per_second": {"r²SCAN": 5.8, "HSE06": 5.9, "DD-PBE0": 5.9, "HISS": 5.8, "HSE06, relaxed": 5.9}, "range_in_decades": 0.1}, "400 °C": {"prefactor_THz": 35.0, "log10_of_the_rate_per_second": {"r²SCAN": 7.5, "HSE06": 7.6, "DD-PBE0": 7.6, "HISS": 7.6, "HSE06, relaxed": 7.6}, "range_in_decades": 0.1}}}]}, {"charge": "0", "start": {"vacant_O_site_in_the_perfect_film": {"its_metals_(and_how_many_O_each_has)": "Ga at 1.96 Å (5 O), In at 2.02 Å (5 O), In at 2.09 Å (6 O)", "Bader_charge_e": -1.31, "electron's_potential_energy_over_the_mean_at_O_eV": 0.52}, "trapped_electrons": {"of_the_highest_filled_level": "In with 3 O has 27% (and gains 0.76 e), In with 5 O has 12% (and gains 0.32 e)", "closest_of_those_metals": "In–In at 3.14 Å, against 3.80 in the perfect film"}}, "search": "12 relaxations at neighbouring places, 11 NEBs and 16 saddles", "ionising": "It can give electrons to the conduction band. In r²SCAN the lowest such way found has its top 0.51 eV over the start. That is only an upper bound, and has no rate, since the band lies well over its true edge at this k-point. That way is lower than any hop that was found at this charge, so in r²SCAN it would probably ionise first.", "hops": [{"hop": "the vacancy moves", "saddles_on_the_way": 1, "film's_change": {"furthest_move": "O by 3.08 Å", "move_over_0.5_Å": "2 O", "bonds_broken": "4 In–O and 1 Ga–O", "bonds_made": "2 In–O and 1 Ga–O"}, "saddle": {"its_unstable_mode_moves_most": "O", "moving_O's_metals": "In at 2.08 Å (5 O), In at 2.15 Å (5 O), In at 2.36 Å (4 O)", "atoms_within_3.5_Å_of_the_moving_O_xyz": "O 0.00 0.00 0.00; In -0.01 -1.51 -1.43; In -2.06 0.23 0.55; In 1.04 0.16 2.11; O -2.08 1.28 -1.41; O -0.49 -2.81 0.05; O 2.11 2.03 0.40; In 2.31 1.54 -1.61; O -1.89 1.99 1.76; In -0.87 -2.36 2.17; Ga -0.80 2.19 -2.37; O 2.98 -0.44 1.51", "imaginary_wavenumber_cm⁻¹": 78}, "end": {"trapped_electrons": {"of_the_highest_filled_level": "In with 3 O has 32% (and gains 0.87 e), In with 5 O has 7% (and gains 0.18 e)", "closest_of_those_metals": "In–In at 3.00 Å, against 3.50 in the perfect film"}, "metals_about_the_emptied_site": "In3"}, "end_over_the_start_eV": {"r²SCAN": 0.18, "HSE06": 0.18, "DD-PBE0": 0.17, "HISS": 0.12}, "barrier_eV": {"r²SCAN": 0.89, "HSE06": 0.99, "DD-PBE0": 1.05, "HISS": 1.2, "HSE06, relaxed": 1.03}, "barrier's_range_across_methods": {"eV": 0.31, "percent_of_their_mean": 30}, "zero-point_change_eV": -0.02, "rates": {"100 °C": {"prefactor_THz": 85.0, "log10_of_the_rate_per_second": {"DD-PBE0": -0.2, "HISS": -2.3}, "range_in_decades": 2.0}, "250 °C": {"prefactor_THz": 85.0, "log10_of_the_rate_per_second": {"DD-PBE0": 3.8, "HISS": 2.4}, "range_in_decades": 1.5}, "400 °C": {"prefactor_THz": 85.0, "log10_of_the_rate_per_second": {"DD-PBE0": 6.1, "HISS": 4.9}, "range_in_decades": 1.1}}, "notes": ["At the saddle, in r²SCAN, HSE06 and relaxed HSE06, the highest filled level lies over the conduction edge or within 0.3 eV of it, so in a larger cell the band may take its electrons.", "At the end, relaxing in HSE06 led to another structure, with a move of 0.8 Å, so that has no value."]}]}], "note_on_the_runs": "A run of rough relaxations has up to four, with the time of all and the steps of the longest.", "run_times": ["rough r²SCAN relaxations of a search, in our DFT code, 6 runs (173 atoms): 246 to 415 s each on 8 vCPUs (AMD EPYC).", "rough r²SCAN bands, with their saddles and descents, in our DFT code, 23 runs (173 atoms): 129 to 1,195 s each on 8 vCPUs (AMD EPYC).", "r²SCAN saddle search and single point, in our DFT code, 5 runs (173 atoms): 212 to 373 s each on 8 vCPUs (AMD EPYC).", "single points in HSE06, DD-PBE0, HISS, with the search for lower states, in our DFT code, 8 runs (173 atoms): 37 to 99 s each on one H200.", "HSE06 saddle search and single point, in our DFT code, 4 runs (173 atoms): 27 to 40 s each on one H200.", "r²SCAN relaxation and single point, in our DFT code, 4 runs (173 atoms): 194 to 329 s each on 8 vCPUs (AMD EPYC).", "HSE06 relaxation and single point, in our DFT code, 4 runs (173 atoms): 20 to 22 s each on one H200.", "the whole cell's rough r²SCAN force constants, by finite differences, in our DFT code, 6 runs (173 atoms): 162 to 201 s each on one H200.", "the whole cell's rough r²SCAN force constants, by finite differences, in our DFT code, 2 runs (173 atoms): 185 s each on one H100.", "single points in r²SCAN, HSE06, DD-PBE0, HISS, with the search for lower states, in our DFT code, 4 runs (173 atoms): 41 to 56 s each on one H100."]}